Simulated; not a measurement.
{"formula": "AgMg(SO4)2", "space_group": "P2_1/c", "property": "a calculation that gave no result", "of": {"calculation": "magnetocrystalline anisotropy", "settings": {"functional": "r2SCAN", "self-consistent": false}}, "method": {"name": "magnetocrystalline anisotropy, for the crystal as relaxed in r²SCAN", "program": "dft"}, "notes": ["The remaining notes are on the crystal's structure and ground state.", "r²SCAN can choose the wrong magnetic order, or give one to a crystal that really has none."], "caution": "The crystal's structure or ground state is in some doubt; see the notes after the results.", "structure": {"cell": {"a": 4.978, "b": 8.581, "c": 8.29, "beta": 122.02}, "sites": [["Ag", "2a", 0, 0, 0], ["Mg", "2d", 0.5, 0, 0.5], ["S", "4e", 0.1989, 0.1798, 0.7288], ["O", "4e", 0.1193, 0.6387, 0.927], ["O", "4e", 0.2154, 0.1447, 0.2542], ["O", "4e", 0.2778, 0.1168, 0.9145], ["O", "4e", 0.4399, 0.1298, 0.6895]], "relaxed_in": "r²SCAN", "starting_structure": "a guess, made by putting other elements into another crystal's structure, and relaxing or resizing it with learned potentials"}, "ground_state": {"method": "r²SCAN", "program": "dft", "energy_above_hull_meV_per_atom": 0, "magnetic_order": "antiferromagnetic"}, "notes_on_the_results": {"notes": ["The anisotropy is not settled, since second variation couldn't be solved, and self-consistent runs alone aren't made for an order of so low a symmetry. The finest k-mesh has 48 points, with a smearing of 0.05 eV.", "The remaining notes are on the crystal's structure and ground state.", "Without a U, the gap in r²SCAN of a compound with moments on an open d shell can be several times too narrow."]}, "run_times": {"this_calculation": ["r²SCAN single point with force-theorem magnetic anisotropy, stopped by an error (24 atoms, 48 k-points, spin-polarised): 59 s on 16 vCPUs (AMD EPYC).", "r²SCAN single point (24 atoms, 48 k-points, spin-polarised): 24 s on 16 vCPUs (AMD EPYC).", "pymatgen, Ewald sums of magnetic dipoles: 2 s on 4 vCPUs (AMD EPYC).", "Together these used 22 vCPU-minutes."]}}